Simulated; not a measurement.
{"formula": "CeVOSe2", "space_group": "C2/m", "property": "magnetic ground state among collinear orders", "method": {"name": "r²SCAN", "program": "dft", "known_error": "On compounds of Ce, Yb and the actinides in our tests, it told rightly whether a magnet has a net moment or is an antiferromagnet in 29 of 41, and gave moments to 30 of 43 that have no magnetic order. Its competing phases and elements may have used any of our builds. Put on one zero, their energies agreed within 0.13 meV per atom in nine of ten, but about one magnetic run in fifty ended in another state."}, "notes": ["The moments are spins alone, and a site's is that within a sphere whose radius is about 0.4 of its atom's shortest bond.", "A label such as V1 counts that element's sites, in the structure's order.", "The polarisation is averaged over about 0.1 eV.", "Moments that are too large can reverse the polarisation's sign, as they do in iron.", "r²SCAN leaves the 4f electron of trivalent Ce at the Fermi level, which can make an insulator a metal. A partly filled 4f shell has several states in r²SCAN, and a calculation can end in one that is up to 0.1 eV per atom above the lowest.", "In our tests r²SCAN made most magnetic metals' net moments too large, a few by over half. A weak moment can be several times too large, and even a large one may not be real.", "Without a U, r²SCAN can turn an insulating sulfide or selenide with moments into a metal, as r²SCAN did GaV₄S₈ in our tests, though most such metals had no gap in HSE06 either.", "The moment on Ce is the spin alone, without the orbital moment, which opposes the spin and is usually larger."], "caution": "Some of these results are doubtful; see the notes after them.", "values": {"magnetic_order": "ferromagnetic", "kind_of_order_is_decided_in_this_method": true, "net_moment_μB_per_formula_unit": 3.01, "magnetisation_T": 0.37, "site_moments_μB": {"Ce": 0.75, "V1": 1.92, "V2": 1.81, "Se1": -0.06, "Se2": -0.08}, "spin_polarisation_at_fermi_level_percent": 97, "list_of_orders": [{"order": "parallel spins", "energy_meV_per_magnetic_atom": 0}, {"order": "spins opposed in none of the V1–V1 pairs at 3.87 Å, none of the V1–V2 pairs at 4.59 Å, all of the V1–V1 pairs at 6.13 Å and all of the Ce–V2 pairs at 3.50 Å", "energy_meV_per_magnetic_atom": 18.5}, {"order": "spins opposed in half of the V1–V1 pairs at 3.87 Å, 1/4 of the V1–V2 pairs at 4.59 Å, 3/4 of the V1–V1 pairs at 6.13 Å and half of the Ce–V2 pairs at 3.50 Å", "energy_meV_per_magnetic_atom": 19.4}, {"order": "spins opposed in all of the V1–V1 pairs at 3.87 Å, half of the V1–V2 pairs at 4.59 Å, half of the V1–V1 pairs at 6.13 Å and none of the Ce–V2 pairs at 3.50 Å", "energy_meV_per_magnetic_atom": 24}]}, "structure": {"cell": {"a": 11.622, "b": 3.873, "c": 8.326, "beta": 90.63}, "sites": [["Ce", "4i", 0.231, 0, 0.3072], ["V", "2a", 0, 0, 0], ["V", "2d", 0, 0.5, 0.5], ["O", "4i", 0.329, 0, 0.5602], ["Se", "4i", 0.0484, 0, 0.6996], ["Se", "4i", 0.3581, 0, 0.9603]], "relaxed_in": "r²SCAN", "starting_structure": "a guess, made by putting other elements into another crystal's structure, and relaxing or resizing it with learned potentials"}, "ground_state": {"method": "r²SCAN", "program": "dft", "energy_above_hull_meV_per_atom": 0}, "notes_on_the_results": {"notes": ["By their coarse meshes of k-points, the list's energies can be several meV off.", "This is the lowest state found from 14 collinear starts. The list's distances and energies, per Ce or V atom, are from rougher runs with fewer k-points, on the structure relaxed from parallel spins. With the two compared states relaxed and with the full k-points, the best other state of short period lies 17.1 meV per Ce or V atom higher. An order that turns over less often, as with two layers up and two down, or unevenly, as with one spin in four, lies closer to parallel spins, at +9.8 meV per Ce or V atom with the full k-points, but isn't counted as the best other state. The list leaves out further states, from +22 up.", "The minority spin has a gap of 0.61 eV, with the Fermi level within 0.05 eV of its lower edge."]}}